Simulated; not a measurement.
{"formula": "La6Sb4O12Te3", "space_group": "Fd-3m", "property": "Bader charges", "method": {"name": "r²SCAN, with Bader's analysis of the density", "program": "our DFT code", "known_error": "In our tests on over 100 crystals, our DFT code's and VASP's mean charges of an element differed by 0.01 e in the median, and by about 0.3 e at most, in perchlorates, where our DFT code's match a calculation with all the electrons."}, "notes": ["Sites are numbered by element in the order of the structure's list, and are given only where an element's atoms differ by 0.05 e or more.", "A Bader charge is not an oxidation state: in a salt it's usually smaller, and in an alloy it also counts how the atoms share the space.", "Our own script averages the atoms' charges, and gives any maximum of the density on a bond between two like atoms of a non-metal or metalloid to those atoms.", "The values leave out spin–orbit coupling."], "structure": {"origin_choice": 2, "cell": {"a": 15.726}, "sites": [["La", "48f", 0.3281, 0.125, 0.125], ["Sb", "32e", 0.2834, 0.2834, 0.2834], ["O", "96g", 0.0311, 0.0311, 0.8449], ["Te", "8a", 0.125, 0.125, 0.125], ["Te", "16d", 0.5, 0.5, 0.5]], "relaxed_in": "r²SCAN", "starting_structure": "a guess, made by putting other elements into another crystal's structure, and relaxing or resizing it with learned potentials"}, "values": {"mean_charges_e": {"La": 2.12, "Sb": 1.7, "O": -1.36, "Te": -1.08}, "charges_of_unlike_sites_e": {"Te1": -1.12, "Te2": -1.06}, "mean_basin_volumes_Å3": {"La": 19.5, "Sb": 20.2, "O": 14.2, "Te": 39.4}}, "ground_state": {"method": "r²SCAN", "program": "our DFT code", "energy_above_hull_meV_per_atom": 0, "magnetic_order": "none"}, "notes_on_the_results": {"notes": ["The remaining notes are on the crystal's structure and ground state.", "At its size, the gap in r²SCAN is typically 20 to 40% too narrow, by our tests, and can be under half the real one."]}, "run_times": {"this_property": ["Our DFT code, r²SCAN single point with Bader charges (50 atoms, 4×4×4 k-mesh): 37 s on 16 vCPUs (Intel Xeon)."]}}